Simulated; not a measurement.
{"formula": "Ba3EuPa2O9", "space_group": "C2", "property": "magnetic ground state among collinear orders", "method": {"name": "r²SCAN", "program": "dft", "known_error": "On compounds whose moments are Eu's in our tests, it told rightly whether a magnet has a net moment or is an antiferromagnet in 40 of 65, gave a net moment to 25 of the 51 antiferromagnets, and gave moments to all 6 that have no magnetic order. Its competing phases and elements may have used any of our builds. Put on one zero, their energies agreed within 0.13 meV per atom in nine of ten, but about one magnetic run in fifty ended in another state."}, "notes": ["The moments are spins alone, and a site's is that within a sphere whose radius is about 0.4 of its atom's shortest bond.", "The values with spin–orbit coupling rest on a further run, with no atom moved and the spins started along c. All the others leave it out.", "Few compounds of Pa have been made, so a missing competing phase is likelier than usual.", "r²SCAN can make the volume of a compound of divalent Eu 5% too small.", "r²SCAN puts europium's filled 4f states too high, so the real gap may be much wider than r²SCAN's."], "caution": "Some of these results are doubtful; see the notes after them.", "structure": {"cell": {"a": 10.723, "b": 6.311, "c": 7.748, "beta": 90.73}, "sites": [["Ba", "2a", 0, 0, 0], ["Ba", "4c", 0.1591, 0.4852, 0.6594], ["Eu", "2b", 0, 0.9777, 0.5], ["Pa", "4c", 0.1718, 0.4909, 0.1646], ["O", "2a", 0, 0.5688, 0], ["O", "4c", 0.0688, 0.2618, 0.3103], ["O", "4c", 0.1331, 0.7245, 0.3549], ["O", "4c", 0.1567, 0.9009, 0.7183], ["O", "4c", 0.2153, 0.2444, 0.9659]], "relaxed_in": "r²SCAN", "starting_structure": "a guess, made by putting other elements into another crystal's structure, and relaxing or resizing it with learned potentials"}, "values": {"magnetic_order": "ferromagnetic", "kind_of_order_is_decided_in_this_method": false, "net_moment_μB_per_formula_unit": 7.0, "magnetisation_T": 0.31, "site_moments_μB": {"Eu": 6.55, "Pa": 0.07}, "with_spin_orbit": {"sizes_of_spin_moments_μB": {"Eu": 6.5}, "net_spin_moment_μB_per_formula_unit": 6.92}, "without_it_on_the_same_k_points": {"sizes_of_spin_moments_μB": {"Eu": 6.55}, "net_spin_moment_μB_per_formula_unit": 7.0}, "list_of_orders": [{"order": "parallel spins", "energy_meV_per_magnetic_atom": 0}, {"order": "spins opposed in none of the Eu–Eu pairs at 6.22 Å and all at 7.75 Å", "energy_meV_per_magnetic_atom": 0.6}, {"order": "spins opposed in half of the Eu–Eu pairs at 6.22 Å and none at 7.75 Å", "energy_meV_per_magnetic_atom": 2.8}, {"order": "spins opposed in half of the Eu–Eu pairs at 6.22 Å and all at 7.75 Å", "energy_meV_per_magnetic_atom": 2.9}, {"order": "spins opposed in all of the Eu–Eu pairs at 6.22 Å and all at 7.75 Å", "energy_meV_per_magnetic_atom": 3.6}]}, "ground_state": {"method": "r²SCAN", "program": "dft", "energy_above_hull_meV_per_atom": 0}, "notes_on_the_results": {"notes": ["By their coarse meshes of k-points, the list's energies can be several meV off.", "The crystal's relaxation began in space group P1 with 15 atoms in the primitive cell, and ended within 0.03 Å of the higher symmetry of space group C2.", "The magnetic order is undecided, since the lowest states are too close to rank with confidence. One of them has opposed spins and no net moment, and the values are for another.", "This is the lowest state found from six collinear starts. The list's distances and energies, per Eu, are from rougher runs with fewer k-points, on the structure relaxed from parallel spins. With the two compared states relaxed and with the full k-points, the best other state lies 0.5 meV per Eu higher. The list leaves out further states, from +3.7 up."]}}